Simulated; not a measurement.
{"formula": "Rb2ThTe3", "space_group": "C2/m", "property": "Bader charges", "method": {"name": "r²SCAN+rVV10, with Bader's analysis of the density", "program": "our DFT code", "known_error": "In our tests on over 100 crystals, our DFT code's and VASP's mean charges of an element differed by 0.01 e in the median, and by about 0.3 e at most, in perchlorates, where our DFT code's match a calculation with all the electrons."}, "notes": ["A Bader charge is not an oxidation state: in a salt it's usually smaller, and in an alloy it also counts how the atoms share the space.", "Our own script averages the atoms' charges, and gives any maximum of the density on a bond between two like atoms of a non-metal or metalloid to those atoms.", "The values leave out spin–orbit coupling.", "The remaining notes are on the crystal's structure and ground state.", "The gap in r²SCAN+rVV10 is typically 20 to 30% too narrow, by our tests.", "With spin–orbit coupling a gap in r²SCAN+rVV10 is usually too narrow, so it needn't be nearer the real one than the gap without."], "structure": {"cell": {"a": 8.276, "b": 14.31, "c": 8.831, "beta": 108.3}, "sites": [["Rb", "2a", 0, 0, 0], ["Rb", "2d", 0, 0.5, 0.5], ["Rb", "4g", 0, 0.3477, 0], ["Th", "4h", 0, 0.1684, 0.5], ["Te", "4i", 0.1999, 0, 0.7072], ["Te", "8j", 0.2418, 0.1857, 0.2861]], "relaxed_in": "r²SCAN+rVV10", "starting_structure": "a guess, made by putting other elements into another crystal's structure, and relaxing or resizing it with learned potentials"}, "values": {"mean_charges_e": {"Rb": 0.78, "Th": 2.08, "Te": -1.21}, "mean_basin_volumes_Å3": {"Rb": 30.0, "Th": 24.7, "Te": 54.2}}, "ground_state": {"method": "r²SCAN+rVV10", "program": "our DFT code", "energy_above_hull_meV_per_atom": 0, "magnetic_order": "none"}, "repeats": [{"of": "Bader's analysis", "report": ["The program critic2 divided VASP's r²SCAN+rVV10 density of our DFT code's structure among the atoms by Bader's method.", "Bader charges, in e, as each element's mean: Rb +0.78, Th +2.05 and Te −1.20."]}], "run_times": {"this_property": ["Our DFT code, r²SCAN+rVV10 single point with Bader charges (12 atoms, 84 k-points): 31 s on 16 vCPUs (Intel Xeon)."]}}